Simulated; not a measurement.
{"formula": "Ta3Ga2C", "space_group": "P4_132", "property": "orbital make-up of the electronic states", "method": {"name": "r²SCAN, with Löwdin's projections of the states", "program": "our DFT code", "known_error": "In our tests on 61 crystals, our DFT code and VASP agreed within 0.05 eV on a centre and 1 point on a share nine times in ten, but another choice of orbitals often changes a share by 10 to 60% of itself, and typically moves a centre by 0.1 eV, or by 0.3 for an early metal's d and 0.7 for a metal's p."}, "notes": ["Our DFT code projects the states on free atoms' orbitals, made orthogonal by Löwdin's method, and our own script averages over energy, so counts and shares are approximate.", "A shell's centre is the mean energy of the middle 80% of its filled states, over all its element's atoms, and its marks are the means around their 10% and 90% points. Its count includes its share of the bonds, so a formally empty shell has one too.", "Energies are from the Fermi level, and states are counted down to −17 eV. A shell may have gaps between its marks, so its centre is a mean and needn't be a level. Weight in a distant band can pull a mark far out, and the centre too.", "Densities of states are of both spins, and are converged to about 5%, except beside narrow peaks and in dips. Those at the Fermi level are averaged over about 0.1 eV, so beside a steep edge they take in its tail.", "The rest of the states lies in shells that aren't named, such as most elements' outer s, or in no orbital, as between the atoms. Most metals' empty p shells aren't projected on, so their neighbours' counts and shares take in part of that weight.", "These states are calculated without spin–orbit coupling, which would split Ta 5d."], "values": {"filled_shells": {"Ta 5d": {"electrons_per_atom": 4.0, "centre_eV": -3.24, "lower_mark_eV": -7.8, "upper_mark_eV": -1.0}, "Ga 4s": {"electrons_per_atom": 0.9, "centre_eV": -8.21, "lower_mark_eV": -10.5, "upper_mark_eV": -3.7}, "Ga 4p": {"electrons_per_atom": 2.3, "centre_eV": -4.37, "lower_mark_eV": null, "upper_mark_eV": -1.8}, "C 2p": {"electrons_per_atom": 3.3, "centre_eV": -4.67, "lower_mark_eV": -6.8, "upper_mark_eV": -2.3}}, "states_at_the_fermi_level_per_eV_per_atom": 0.24, "mean_states_per_eV_per_atom_in_ranges_from_the_fermi_level": {"−1.5 to 0 eV": 0.31, "−0.3 to 0 eV": 0.2, "0 to 0.3 eV": 0.54, "0 to 1.5 eV": 0.47}, "shares_at_the_fermi_level_percent": {"Ta 5d": 77, "Ga 4p": 10, "C 2p": 4, "Ga 4s": 3, "the rest": 6}, "states_at_the_fermi_level_per_eV_per_atom_of_its_element": {"Ta 5d": 0.37, "Ga 4s": 0.018, "Ga 4p": 0.073, "C 2p": 0.056}}, "structure": {"cell": {"a": 7.029}, "sites": [["Ta", "12d", 0.125, 0.2047, 0.4547], ["Ga", "8c", 0.0691, 0.0691, 0.0691], ["C", "4a", 0.375, 0.375, 0.375]], "relaxed_in": "r²SCAN", "starting_structure": "a guess, made by putting other elements into another crystal's structure, and relaxing or resizing it with learned potentials"}, "ground_state": {"method": "r²SCAN", "program": "our DFT code", "energy_above_hull_meV_per_atom": 50, "magnetic_order": "none"}, "notes_on_the_results": {"notes": ["Part of Ga 4p lies far down, among the s bands, which pull its lower mark down to −8.8 eV, so that isn't given as a value.", "Within 1.5 eV of the Fermi level the density of states, per eV and atom and averaged over about 0.1 eV, is highest (0.75) at the upper end of that range. Within 1.5 eV of the Fermi level it is lowest (0.13) at −0.70 eV."]}, "run_times": {"this_property": ["Our DFT code, r²SCAN single point with density of states (24 atoms, 5×5×5 k-mesh, 10×10×10 k-mesh for the density of states): 66 s on 16 vCPUs (AMD EPYC)."]}}